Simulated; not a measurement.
{"formula": "Rb2Ge2O3", "space_group": "I2_13", "property": "effective masses", "method": {"name": "r²SCAN without spin–orbit coupling or phonons, as the bare bands' conductivity masses, averaged over each edge's carriers at 300 K", "program": "The DFT code and BoltzTraP2 26.3.1", "known_error": "In our tests against HSE06 with spin–orbit coupling, r²SCAN's mean masses were 8% off for the electrons of 12 semiconductors and 13% off for the holes of nine, which were mostly too light."}, "notes": ["The distance to the next band is the least at one k-point, among the states within 0.1 eV of the edge.", "Coordinates of k are in the reciprocal axes of the conventional cell.", "The remaining notes are on the crystal's structure and ground state.", "The gap in r²SCAN is typically 20 to 30% too narrow, by our tests."], "caution": "The crystal's structure or ground state is in some doubt; see the notes after the results.", "values": {"electron_mass_mₑ": 1.2, "electron_density_of_states_mass_mₑ": 2.2, "effective_density_of_conduction_states_at_300_K_per_cm3": 8.1e+19, "conduction_bottom_at": "near k = (0.89, 0, 0)", "distance_to_the_next_conduction_band_eV": 0.0, "hole_mass_mₑ": 0.42, "hole_density_of_states_mass_mₑ": 0.4, "effective_density_of_valence_states_at_300_K_per_cm3": 6.4e+18, "valence_top_at": "H", "distance_to_the_next_valence_band_eV": 1.75}, "structure": {"cell": {"a": 8.284}, "sites": [["Rb", "8a", -0.0109, -0.0109, -0.0109], ["Ge", "8a", 0.224, 0.224, 0.224], ["O", "12b", 0.2386, 0, 0.25]], "relaxed_in": "r²SCAN", "starting_structure": "a guess, made by putting other elements into a known structure and scaling its cell"}, "ground_state": {"method": "r²SCAN", "program": "dft", "energy_above_hull_meV_per_atom": 54, "magnetic_order": "none"}, "notes_on_the_results": {"notes": ["The remaining notes are on the crystal's structure and ground state.", "Learned potentials relaxed some other structures of this formula and put them higher, and DFT didn't calculate them, so one may still be lower."]}, "run_times": {"this_property": ["r²SCAN single point with band energies, 2 runs (14 atoms, 32 k-points): 24 s (bands at 18 k-points) and 24 s (bands at 15 k-points) on 4 vCPUs (Intel Xeon).", "r²SCAN single point with band energies, 4 runs (14 atoms, 32 k-points): from 21 s (bands at 142 k-points) to 40 s (bands at 320 k-points) on 16 vCPUs (Intel Xeon), summing to 1.9 min.", "BoltzTraP2, band interpolation and Boltzmann transport (14 atoms, 4 bands, 232 irreducible k-points): 8 s on 4 vCPUs (AMD EPYC).", "Together these used 35 vCPU-minutes."]}}